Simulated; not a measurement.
{"property": "local vibrational modes of a defect", "host": "wurtzite AlN", "formula": "AlN", "defect": "Be on a site of Al paired with a vacancy of N", "symbol": "Be_Al–v_N", "charge": "-1", "space_group_of_the_host": "P6_3mc", "series": ["Local modes of Be on a site of Al paired with another defect, in wurtzite AlN", "Local modes of Be_Al–v_N in wurtzite AlN, by charge", "Local modes of Be_Al–v_N(-1) across hosts"], "method": "Every value is calculated by DFT, and not measured, in the plane-wave PAW program VASP 6.6.1, and is in the meta-GGA r²SCAN unless it's under another method's name. The cell has 72 sites, on the lattice of r²SCAN in our DFT code, with one mean-value k-point, a cutoff of 500 eV and the PAW files Al, Be and N_GW_new. Its charge has a uniform background, and its forces no correction for that. Each run began with a rough one in PBEsol, from neutral atoms, whose mismatch in charge can set off a BRMIX warning there. The form and spin that it starts from were the lowest at this charge in HSE06, in a search of many sites, shapes and spins in our DFT code, on an earlier build, in which this charge is stable for some Fermi levels. That leaves out states whose carrier spreads into the host's bands. Such a search misses a lower form in about 4% of cases. r²SCAN relaxed that start, and moved the light atom (Be#1) by ±0.02 Å along three axes. The other force constants began as the perfect supercell's in r²SCAN, with guessed springs for new bonds. Those that a local mode needs were then calculated, by further moves along it, until at least 95% of it lay along calculated moves. That analysis is by our own code. To compare methods, the screened hybrid HSE06 and the GGAs PBEsol and RPBE were each set to relax the defect in that cell, and to move one light atom there along its stiffest axis. All keep that one lattice. Each method's own would change its values. There is no dispersion term, spin–orbit coupling, temperature or zero-point expansion of the lattice.", "lab_check": "For modes of heavier atoms, r²SCAN passed a check against 45 measured lines in semiconductors, with none in an oxide. It found no mode for one. Its harmonic values of the rest were 2.0% off on average and 9% at worst, and its changes between defects in one host were 8% off, with the right sign in 269 of the 270 that were over 3%. HSE06 was about 2% off, and PBEsol and RPBE 3 to 4% too low. Over both H and heavier atoms, 45 isotope shifts were 4.6% off. Most of the measured lines were read in abstracts, reviews and tables, and no mode in a gap of the host's bands was among them.", "known_error": "In 95 defects in oxides, nitrides and other crystals with wide gaps, a cell of about twice this size changed local modes by 0.5% on average and 2.6% at most, but for one that relaxed otherwise. A 2×2×2 k-mesh changed those of about 120 defects by 0.2% on average and 3% at most. Harder PAW files at 950 eV changed 115 defects' modes by 0.5% on average and 7% at most. Moving every atom changed three defects' by at most 0.2%. A mode near a band's edge can count as local in one cell and not in another, and one can be missed if it's weakly localised, above all in a gap, or if it lies mostly on a displaced neighbour. Under 1,000 cm⁻¹ HSE06's values, which come from its forces, are now and then rough. ", "definitions": "A local mode here lies outside the perfect crystal's phonon bands (over 1% above their top, or in a gap and 2.5% clear of them), and has at least 30% of its kinetic energy on the light atoms and their neighbours. The defect's other atoms may have modes of their own, which are given apart, and only where they were calculated and lie over 2% above the bands. The point group is that of the atoms within about 3 Å of the defect, to 0.05 Å. Modes that it makes degenerate are given as one, at their mean, since the cell's shape and its k-points can split them, and can lower the point group too. Wavenumbers are harmonic unless they're called anharmonic, and are for each element's commonest isotope. Whether a mode shows in infrared absorption or Raman scattering isn't calculated. A light atom's force constants and own wavenumbers are with every other atom held, along its three principal axes, and aren't lines of a spectrum. Its quartiles are those of the wavenumbers among which its kinetic energy along that axis is shared once all atoms move. Inside the host's bands these are rough, since they rest mostly on the perfect crystal's force constants, and are no sharp lines. A small v is a vacancy.", "structure_in_r²SCAN": {"shape": "One Be lies 0.38 Å from a 4-fold site of Al, with 3 N at 1.72 to 1.73 Å. A 4-fold site of N is empty, 2.27 Å from the Be.", "point_group": "Cs", "atoms_Å": {"Be#1": "0.000 0.000 0.000", "N#2": "1.203 -1.017 -0.685", "N#3": "-0.279 1.553 -0.685", "N#4": "-0.290 -0.166 1.694"}, "largest_force_left_eV/Å": 0.005}, "electrons_in_r²SCAN": {"net_spin_μB": 1, "least_gap_within_one_spin_at_the_k_point_eV": 1.33, "energies_of_other_net_spins_above_it_unrelaxed_eV": {"3 μB": 3.45}}, "top_of_the_host's_phonon_bands_in_r²SCAN": "898 cm⁻¹, from the force constants of a perfect cell of 160 sites. Those lack the long-range field of the longest longitudinal optical waves, which may lie higher, or in a gap. Without that field a gap among the optical bands can also close, and a mode in it then isn't listed.", "local_modes": "In r²SCAN none was found about Be#1, whose motion is shared among the host's own modes, or only weakly localised.", "light_atoms_in_r²SCAN": [{"atom": "Be#1", "neighbours_Å": {"N#2": 1.718, "N#3": 1.72, "N#4": 1.727}, "principal_axes": [{"axis": "0.51 -0.86 -0.01", "force_constant_eV/Å²": 14.2, "own_wavenumber_cm⁻¹": 655, "quartiles_cm⁻¹": [560, 680, 730]}, {"axis": "-0.35 -0.22 0.91", "force_constant_eV/Å²": 13.0, "own_wavenumber_cm⁻¹": 625, "quartiles_cm⁻¹": [510, 650, 710]}, {"axis": "0.79 0.46 0.41", "force_constant_eV/Å²": 7.21, "own_wavenumber_cm⁻¹": 467, "quartiles_cm⁻¹": [380, 470, 490]}]}], "own_wavenumber_of_Be#1_along_its_stiffest_axis": {"by_method_cm⁻¹": {"r²SCAN": 655, "HSE06": 670, "PBEsol": 669, "RPBE": 675}, "methods'_range_as_%_of_their_mean": 2.9}, "bonds_by_method_Å": {"mean from Be#1 to N#2, N#3 and N#4": {"r²SCAN": 1.722, "HSE06": 1.719, "PBEsol": 1.715, "RPBE": 1.714}}, "host_crystal": {"primitive_cell_Å": ["3.1071 0.0000 0.0000", "-1.5536 2.6908 0.0000", "0.0000 0.0000 4.9789"], "supercell_matrices": {"72 sites": [[-3, -1, -1], [3, 1, -1], [0, -3, 1]]}}, "run_times": ["r²SCAN relaxation, force constants and local modes, in VASP, in the small cell (71 atoms): 1,036 s on 16 vCPUs (AMD EPYC).", "HSE06 relaxation and displacements, in VASP, in the small cell (71 atoms): 470 s on 32 vCPUs (AMD EPYC).", "PBEsol relaxation and displacements, in VASP, in the small cell (71 atoms): 243 s on 16 vCPUs (AMD EPYC).", "RPBE relaxation and displacements, in VASP, in the small cell (71 atoms): 291 s on 16 vCPUs (AMD EPYC).", "r²SCAN single point at another spin, in VASP, in the small cell (71 atoms): 83 s on 16 vCPUs (AMD EPYC)."]}